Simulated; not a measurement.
{"material": "P6₃/mmc WS₂(0001) on I4/mmm Ba₂HfS₄(110)", "family": "junctions of semiconductors and insulators", "design": {"substrate": "Ba2HfS4", "film": "WS2", "fit": 1}, "method": "One abrupt interface between two stoichiometric slabs in vacuum, at 0 K, with the film strained to the substrate. Indices are on the axes of each space group's standard setting. Each crystal was relaxed beforehand in r²SCAN+rVV10 in VASP. The learned potential PET-MAD ranked its faces and endings, and with D3 chose the arrangement, and but for magnetic metals and some other magnets set the film's thinning and inner displacements and each slab's far face, which DFT holds as they are. r²SCAN+rVV10 in our DFT code (PAW, 480 eV, dipole correction) relaxed up to 6 Å on each side of the interface, and the same atoms of each slab alone, for up to three pairs of endings. The values are those of the pair with the highest work of separation less the cost of its two cuts, which is the potential's less what the bare slabs gain in DFT. Band edges are those of the unstrained bulk crystals in HSE06, plus any spin–orbit shift from r²SCAN in VASP, lined up by the atoms' potentials in each slab's middle, and followed to the interface along any field there.", "check_against_measurements": {"summary": "The valence offsets were compared with published measurements on 103 pairs, whatever face was measured, and the conduction offsets on 40, many of them derived from measured gaps. They were 0.91 and 0.93 eV off (root mean square). Half of the valence offsets were within 0.38 eV, but 19 missed by over 1 eV, and the worst by 3.9 eV. Sorted afterwards, those with a face that is said to be made neutral by a partly filled plane, or with a warning of a field, did no better than predicting no change, and those with a gap of over 6 eV were about 1.2 eV off. The work and the dipole are unchecked. About a fifth of the library was added after this comparison: most of its magnets, ordered alloys and semimetals, every crystal of over 24 atoms, and those with Pr, Nd or a noble gas.", "properties": {"valence offset": {"bar": "missed, with a mean error in a change of 0.92 eV, against a bar of 0.35 and 1.76 for predicting no change", "least_change_taken_as_resolved": "0.95 eV"}, "conduction offset": {"bar": "missed, with a mean error in a change of 0.70 eV, against a bar of 0.35 and 1.42 for predicting no change", "least_change_taken_as_resolved": "0.95 eV"}}}, "known_limit": "Our DFT code often warns that a k-mesh, which is shifted off Γ, lacks the crystal's symmetry. For 107 bulk crystals with that warning, the HSE06 gaps were within 0.1 eV of VASP's. Its effect on the slabs is untested.", "warnings": ["Nothing tests how far the two crystals would react in time, or whether this interface could be grown. Other faces, endings or oxygen contents can give very different values."], "caution": "Some of these results are doubtful; see the notes after them.", "substrate": {"formula": "Ba2HfS4", "space_group": "I4/mmm", "lattice_lengths_A": [4.922, 4.922, 15.737], "face": "(110)", "cells_in_the_ending": 1, "outer_planes_before_relaxing": "S, Ba₂HfS₂ at 1.7 Å (the cut goes through a plane of S₂, and leaves it partly filled, with S)", "on_the_relaxed_bare_face": "each element's outermost atom lies at a depth of 0.0 Å for S, 1.5 Å for Hf and 1.7 Å for Ba", "hse06_gap_eV": 1.62, "r2scan_rvv10_gap_without_spin_orbit_coupling_eV": 1.15, "spin_orbit_coupling_included": true, "bare_ionisation_energy_eV": 6.26, "bare_electron_affinity_eV": 4.64}, "film": {"formula": "WS2", "space_group": "P6_3/mmc", "lattice_lengths_A": [3.167, 3.167, 12.419], "face": "(0001)", "cells_in_the_ending": 1, "outer_planes_before_relaxing": "S, W at 1.6 Å", "on_the_relaxed_bare_face": "each element's outermost atom lies at a depth of 0.0 Å for S and 1.5 Å for W", "note": "The lattice lengths are the unstrained crystal's, and the bare levels the strained film's.", "hse06_gap_eV": 1.5, "r2scan_rvv10_gap_without_spin_orbit_coupling_eV": 1.11, "spin_orbit_coupling_included": true, "bare_ionisation_energy_eV": 5.59, "bare_electron_affinity_eV": 4.08}, "fit": "12 cells of WS₂(0001) on 2 of Ba₂HfS₄(110), with [5-1-40] along [1-1-1], in 109.5 Å² and 242 atoms; the film is strained by +4.6% and +0.4% in the plane and −0.7% along its normal", "values": {"valence_offset_eV": 0.69, "conduction_offset_eV": 0.57, "work_of_separation_J_per_m2": 0.21, "shortest_distance_across_A": 3.06, "interface_dipole_eV": 0.01, "alignment": "staggered (type II), with the lower conduction edge in Ba₂HfS₄ and the higher valence edge in WS₂"}, "standard_errors": {}, "definitions": {"valence_offset_eV": "The film's valence edge less the substrate's.", "conduction_offset_eV": "The film's conduction edge less the substrate's.", "work_of_separation_J_per_m2": "The energy to part the interface into two relaxed slabs, with the film still strained.", "shortest_distance_across_A": "The shortest distance between an atom of the substrate and one of the film.", "interface_dipole_eV": "How far joining raises the film's levels against the substrate's, from where a common vacuum level puts them."}, "search": ["the learned potential PET-MAD, with D3's dispersion, relaxed 32 placings, and has a work of separation of 0.27 J/m² for this one", "Ba₂HfS₄ ends, before relaxing and in one cell of its face, in S, Ba₂HfS₂ at 1.7 Å (the cut goes through a plane of S₂, and leaves it partly filled, with S)", "WS₂ ends, before relaxing and in one cell of its face, in S, W at 1.6 Å"], "other_endings": [], "bonding": "shortest distance across 3.06 Å (S–S, the film's atom first); contacts within 1.17 times their covalent radii and 0.7 Å of both atoms' shortest: none", "structure": {"cell_A": [[3.48, 7.869, 0.0], [-10.441, 7.869, 0.0], [0.0, 0.0, 61.44]], "symbols": "S Ba Ba Hf S S S S Ba Ba Hf S S S S Ba Ba Hf S S S S Ba Ba Hf S S S S Ba Ba Hf S S S S Ba Ba Hf S S S S Ba Ba Hf S S S S Ba Ba Hf S S S S Ba Ba Hf S S S S Ba Ba Hf S S S S Ba Ba Hf S S S S Ba Ba Hf S S S S Ba Ba Hf S S S S Ba Ba Hf S S S S W S S W S S W S S W S S W S S W S S W S S W S S W S S W S S W S S W S S W S S W S S W S S W S S W S S W S S W S S W S S W S S W S S W S S W S S W S S W S S W S S W S S W S S W S S W S S W S S W S S W S S W S S W S S W S S W S S W S S W S S W S S W S S W S S W S S W S S W S S W S S W S", "substrate_atoms": 98, "positions_from_the_learned_potential_A": [[-5.6, 7.87, 6.87], [0.12, 5.54, 8.6], [-6.84, 10.19, 8.6], [3.22, 7.86, 8.33], [0.21, 2.45, 8.41], [-6.75, 13.28, 8.39], [-8.53, 7.87, 9.92], [-5.03, 7.86, 10.31], [-6.88, 13.51, 11.9], [0.07, 2.22, 11.9], [-7.01, 7.86, 11.82], [-6.94, 10.44, 11.88], [0.01, 5.29, 11.89], [-5.22, 7.87, 13.6], [-8.7, 7.87, 13.6], [-0.0, 5.63, 15.34], [-6.96, 10.11, 15.34], [0.0, 0.0, 15.34], [0.0, 2.56, 15.34], [-6.96, 13.18, 15.34], [-8.7, 7.87, 17.08], [-5.22, 7.87, 17.08], [-6.96, 13.5, 18.82], [0.0, 2.24, 18.82], [-6.96, 7.87, 18.82], [-6.96, 10.43, 18.82], [0.0, 5.31, 18.82], [-5.22, 7.87, 20.56], [-8.7, 7.87, 20.56], [-0.0, 5.63, 22.3], [-6.96, 10.11, 22.3], [0.0, 0.0, 22.3], [0.0, 2.56, 22.3], [-6.96, 13.18, 22.3], [-8.7, 7.87, 24.04], [-5.22, 7.87, 24.04], [-6.86, 13.5, 25.71], [0.09, 2.24, 25.72], [-6.99, 7.87, 25.83], [-6.95, 10.44, 25.78], [-0.01, 5.3, 25.76], [-4.97, 7.82, 27.26], [-8.51, 7.88, 27.74], [0.02, 5.5, 29.1], [-6.94, 10.26, 29.14], [3.21, 7.88, 29.27], [0.19, 2.46, 29.25], [-6.77, 13.32, 29.3], [-5.72, 7.87, 30.55], [1.36, 7.87, 6.87], [-6.84, 5.54, 8.6], [0.12, 10.19, 8.6], [-3.74, 7.86, 8.33], [-3.27, 10.32, 8.41], [-3.27, 5.41, 8.39], [-1.57, 7.87, 9.92], [1.93, 7.86, 10.31], [-3.4, 5.64, 11.9], [-3.41, 10.09, 11.9], [-0.05, 7.86, 11.82], [0.02, 10.44, 11.88], [-6.95, 5.29, 11.89], [1.74, 7.87, 13.6], [-1.74, 7.87, 13.6], [-6.96, 5.63, 15.34], [0.0, 10.11, 15.34], [-3.48, 7.87, 15.34], [-3.48, 10.43, 15.34], [-3.48, 5.31, 15.34], [-1.74, 7.87, 17.08], [1.74, 7.87, 17.08], [-3.48, 5.63, 18.82], [-3.48, 10.11, 18.82], [0.0, 7.87, 18.82], [0.0, 10.43, 18.82], [-6.96, 5.31, 18.82], [1.74, 7.87, 20.56], [-1.74, 7.87, 20.56], [-6.96, 5.63, 22.3], [0.0, 10.11, 22.3], [-3.48, 7.87, 22.3], [-3.48, 10.43, 22.3], [-3.48, 5.31, 22.3], [-1.74, 7.87, 24.04], [1.74, 7.87, 24.04], [-3.38, 5.63, 25.71], [-3.41, 10.09, 25.74], [-0.04, 7.87, 25.83], [-0.01, 10.44, 25.77], [-6.98, 5.29, 25.76], [2.0, 7.86, 27.23], [-1.55, 7.87, 27.73], [-6.95, 5.5, 29.09], [-0.01, 10.26, 29.11], [-3.73, 7.86, 29.3], [-3.32, 10.32, 29.24], [-3.27, 5.43, 29.29], [1.21, 7.89, 30.51], [-1.29, 7.32, 54.57], [-0.23, 8.86, 53.03], [-1.29, 7.32, 51.49], [-0.24, 8.88, 48.43], [-1.3, 7.35, 46.89], [-0.24, 8.88, 45.35], [-1.3, 7.34, 42.26], [-0.24, 8.88, 40.72], [-1.3, 7.34, 39.18], [-0.24, 8.88, 36.12], [-1.3, 7.35, 34.55], [-0.24, 8.91, 33.05], [-1.0, 10.6, 54.57], [-3.42, 4.27, 53.03], [-1.0, 10.6, 51.49], [-3.43, 4.29, 48.43], [-1.01, 10.62, 46.89], [-3.43, 4.29, 45.35], [-1.01, 10.62, 42.26], [-3.43, 4.29, 40.72], [-1.01, 10.62, 39.18], [-3.42, 4.31, 36.11], [-1.01, 10.64, 34.59], [-3.43, 4.28, 33.02], [-4.19, 6.01, 54.57], [-3.13, 7.55, 53.03], [-4.19, 6.01, 51.49], [-3.14, 7.57, 48.43], [-4.2, 6.03, 46.89], [-3.14, 7.57, 45.35], [-4.2, 6.03, 42.26], [-3.14, 7.57, 40.72], [-4.2, 6.03, 39.18], [-3.14, 7.57, 36.09], [-4.19, 6.04, 34.56], [-3.14, 7.58, 33.01], [-3.9, 9.29, 54.57], [-2.84, 10.83, 53.03], [-3.9, 9.29, 51.49], [-2.85, 10.85, 48.43], [-3.91, 9.31, 46.89], [-2.85, 10.85, 45.35], [-3.91, 9.31, 42.26], [-2.85, 10.85, 40.72], [-3.91, 9.31, 39.18], [-2.85, 10.84, 36.13], [-3.9, 9.32, 34.57], [-2.85, 10.86, 33.04], [-3.61, 12.57, 54.57], [-6.03, 6.24, 53.03], [-3.61, 12.57, 51.49], [-6.04, 6.26, 48.43], [-3.62, 12.59, 46.89], [-6.04, 6.26, 45.35], [-3.62, 12.59, 42.26], [-6.04, 6.26, 40.72], [-3.62, 12.59, 39.18], [-6.02, 6.27, 36.12], [-3.62, 12.58, 34.61], [-6.06, 6.24, 33.06], [-6.8, 7.98, 54.57], [-5.74, 9.52, 53.03], [-6.8, 7.98, 51.49], [-5.75, 9.54, 48.43], [-6.81, 8.0, 46.89], [-5.75, 9.54, 45.35], [-6.81, 8.0, 42.26], [-5.75, 9.53, 40.72], [-6.81, 8.0, 39.18], [-5.74, 9.54, 36.12], [-6.81, 8.01, 34.58], [-5.76, 9.57, 33.07], [-6.51, 11.26, 54.57], [-5.45, 12.79, 53.03], [-6.51, 11.26, 51.49], [-5.46, 12.82, 48.43], [-6.52, 11.28, 46.89], [-5.46, 12.82, 45.35], [-6.52, 11.28, 42.26], [-5.46, 12.81, 40.72], [-6.52, 11.28, 39.18], [-5.46, 12.82, 36.15], [-6.52, 11.3, 34.6], [-5.45, 12.82, 33.05], [-6.22, 14.54, 54.57], [-8.64, 8.2, 53.03], [-6.22, 14.54, 51.49], [-8.65, 8.23, 48.43], [-6.23, 14.56, 46.89], [-8.65, 8.23, 45.35], [-6.23, 14.55, 42.26], [-8.65, 8.22, 40.72], [-6.23, 14.55, 39.18], [-8.64, 8.24, 36.12], [-6.21, 14.56, 34.6], [-8.65, 8.22, 33.03], [-9.41, 9.95, 54.57], [-8.35, 11.48, 53.03], [-9.41, 9.95, 51.49], [-8.36, 11.5, 48.43], [-9.42, 9.97, 46.89], [-8.36, 11.51, 45.35], [-9.42, 9.96, 42.26], [-8.36, 11.5, 40.72], [-9.42, 9.96, 39.18], [-8.38, 11.51, 36.12], [-9.42, 9.97, 34.57], [-8.35, 11.51, 33.03], [1.32, 5.36, 54.57], [2.38, 6.89, 53.03], [1.32, 5.36, 51.49], [2.37, 6.91, 48.43], [1.31, 5.38, 46.89], [2.37, 6.92, 45.35], [1.31, 5.37, 42.26], [2.37, 6.91, 40.72], [1.31, 5.37, 39.18], [2.37, 6.92, 36.13], [1.32, 5.38, 34.57], [2.4, 6.91, 33.08], [1.61, 8.63, 54.57], [-0.81, 2.3, 53.03], [1.61, 8.64, 51.49], [-0.82, 2.32, 48.43], [1.6, 8.66, 46.89], [-0.82, 2.33, 45.35], [1.6, 8.65, 42.26], [-0.82, 2.32, 40.72], [1.6, 8.65, 39.18], [-0.82, 2.34, 36.11], [1.61, 8.66, 34.58], [-0.82, 2.31, 33.02], [-1.58, 4.04, 54.57], [-0.52, 5.58, 53.03], [-1.58, 4.05, 51.49], [-0.53, 5.6, 48.43], [-1.59, 4.07, 46.89], [-0.53, 5.6, 45.35], [-1.59, 4.06, 42.26], [-0.53, 5.6, 40.72], [-1.59, 4.06, 39.18], [-0.54, 5.61, 36.09], [-1.59, 4.06, 34.56], [-0.52, 5.61, 33.01]], "relaxed_positions_A": [[-5.6, 7.87, 6.87], [0.12, 5.54, 8.6], [-6.84, 10.19, 8.6], [3.22, 7.86, 8.33], [0.21, 2.45, 8.41], [-6.75, 13.28, 8.39], [-8.53, 7.87, 9.92], [-5.03, 7.86, 10.31], [-6.88, 13.51, 11.9], [0.07, 2.22, 11.9], [-7.01, 7.86, 11.82], [-6.94, 10.44, 11.88], [0.01, 5.29, 11.89], [-5.22, 7.87, 13.6], [-8.7, 7.87, 13.6], [0.0, 5.63, 15.34], [-6.96, 10.11, 15.34], [0.0, 0.0, 15.34], [0.0, 2.56, 15.34], [-6.96, 13.18, 15.34], [-8.7, 7.87, 17.08], [-5.22, 7.87, 17.08], [-6.96, 13.5, 18.82], [0.0, 2.24, 18.82], [-6.96, 7.87, 18.82], [-6.96, 10.43, 18.82], [0.0, 5.31, 18.82], [-5.22, 7.87, 20.56], [-8.7, 7.87, 20.56], [0.0, 5.63, 22.3], [-6.96, 10.11, 22.3], [0.0, 0.0, 22.3], [0.0, 2.56, 22.3], [-6.96, 13.18, 22.3], [-8.7, 7.87, 24.04], [-5.22, 7.87, 24.04], [-6.88, 13.51, 25.71], [0.08, 2.23, 25.71], [-7.0, 7.87, 25.81], [-6.94, 10.44, 25.75], [0.01, 5.3, 25.75], [-5.01, 7.86, 27.28], [-8.54, 7.87, 27.68], [0.02, 5.52, 29.06], [-6.93, 10.25, 29.05], [3.2, 7.89, 29.26], [0.23, 2.46, 29.26], [-6.75, 13.32, 29.31], [-5.72, 7.89, 30.56], [1.36, 7.87, 6.87], [-6.84, 5.54, 8.6], [0.12, 10.19, 8.6], [-3.74, 7.86, 8.33], [-3.27, 10.32, 8.41], [-3.27, 5.41, 8.39], [-1.57, 7.87, 9.92], [1.93, 7.86, 10.31], [-3.4, 5.64, 11.9], [-3.41, 10.09, 11.9], [-0.05, 7.86, 11.82], [0.02, 10.44, 11.88], [-6.95, 5.29, 11.89], [1.74, 7.87, 13.6], [-1.74, 7.87, 13.6], [-6.96, 5.63, 15.34], [0.0, 10.11, 15.34], [-3.48, 7.87, 15.34], [-3.48, 10.43, 15.34], [-3.48, 5.31, 15.34], [-1.74, 7.87, 17.08], [1.74, 7.87, 17.08], [-3.48, 5.63, 18.82], [-3.48, 10.11, 18.82], [0.0, 7.87, 18.82], [0.0, 10.43, 18.82], [-6.96, 5.31, 18.82], [1.74, 7.87, 20.56], [-1.74, 7.87, 20.56], [-6.96, 5.63, 22.3], [0.0, 10.11, 22.3], [-3.48, 7.87, 22.3], [-3.48, 10.43, 22.3], [-3.48, 5.31, 22.3], [-1.74, 7.87, 24.04], [1.74, 7.87, 24.04], [-3.4, 5.65, 25.71], [-3.41, 10.09, 25.72], [-0.04, 7.87, 25.81], [0.01, 10.44, 25.74], [-6.95, 5.3, 25.75], [1.96, 7.87, 27.26], [-1.58, 7.88, 27.68], [-6.94, 5.52, 29.05], [0.01, 10.25, 29.02], [-3.75, 7.88, 29.28], [-3.27, 10.32, 29.26], [-3.25, 5.44, 29.29], [1.21, 7.91, 30.53], [-1.27, 7.3, 54.7], [-0.21, 8.84, 53.16], [-1.27, 7.3, 51.62], [-0.22, 8.86, 48.56], [-1.27, 7.32, 47.02], [-0.22, 8.86, 45.48], [-1.27, 7.32, 42.39], [-0.22, 8.86, 40.85], [-1.27, 7.32, 39.31], [-0.24, 8.87, 36.2], [-1.3, 7.35, 34.64], [-0.25, 8.9, 33.13], [-0.98, 10.58, 54.7], [-3.4, 4.25, 53.16], [-0.98, 10.58, 51.62], [-3.41, 4.27, 48.56], [-0.98, 10.6, 47.02], [-3.41, 4.27, 45.48], [-0.98, 10.6, 42.39], [-3.41, 4.27, 40.85], [-0.98, 10.6, 39.31], [-3.42, 4.3, 36.19], [-1.01, 10.62, 34.67], [-3.43, 4.28, 33.11], [-4.17, 5.99, 54.7], [-3.11, 7.53, 53.16], [-4.17, 5.99, 51.62], [-3.12, 7.55, 48.56], [-4.18, 6.01, 47.02], [-3.12, 7.55, 45.48], [-4.17, 6.01, 42.39], [-3.12, 7.55, 40.85], [-4.17, 6.01, 39.31], [-3.14, 7.56, 36.18], [-4.19, 6.03, 34.64], [-3.14, 7.58, 33.1], [-3.88, 9.27, 54.7], [-2.82, 10.81, 53.16], [-3.88, 9.27, 51.62], [-2.83, 10.83, 48.56], [-3.89, 9.29, 47.02], [-2.83, 10.83, 45.48], [-3.88, 9.29, 42.39], [-2.83, 10.82, 40.85], [-3.88, 9.29, 39.31], [-2.85, 10.83, 36.22], [-3.91, 9.31, 34.66], [-2.85, 10.86, 33.13], [-3.59, 12.55, 54.7], [-6.01, 6.22, 53.16], [-3.59, 12.55, 51.62], [-6.02, 6.24, 48.56], [-3.6, 12.57, 47.02], [-6.02, 6.24, 45.48], [-3.59, 12.57, 42.39], [-6.02, 6.23, 40.85], [-3.59, 12.57, 39.31], [-6.02, 6.26, 36.2], [-3.61, 12.58, 34.7], [-6.06, 6.23, 33.15], [-6.78, 7.96, 54.7], [-5.72, 9.49, 53.16], [-6.78, 7.96, 51.62], [-5.73, 9.52, 48.56], [-6.79, 7.98, 47.02], [-5.73, 9.52, 45.48], [-6.78, 7.98, 42.39], [-5.73, 9.51, 40.85], [-6.78, 7.98, 39.31], [-5.75, 9.53, 36.21], [-6.8, 8.0, 34.66], [-5.76, 9.57, 33.15], [-6.49, 11.24, 54.7], [-5.43, 12.77, 53.16], [-6.49, 11.24, 51.62], [-5.44, 12.79, 48.56], [-6.5, 11.26, 47.02], [-5.44, 12.8, 45.48], [-6.49, 11.25, 42.39], [-5.44, 12.79, 40.85], [-6.49, 11.25, 39.31], [-5.46, 12.81, 36.23], [-6.52, 11.28, 34.69], [-5.45, 12.81, 33.15], [-6.2, 14.51, 54.7], [-8.62, 8.18, 53.16], [-6.2, 14.52, 51.62], [-8.63, 8.2, 48.56], [-6.21, 14.54, 47.02], [-8.63, 8.21, 45.48], [-6.2, 14.53, 42.39], [-8.63, 8.2, 40.85], [-6.2, 14.53, 39.31], [-8.64, 8.24, 36.2], [-6.21, 14.55, 34.69], [-8.65, 8.21, 33.12], [-9.39, 9.92, 54.7], [-8.33, 11.46, 53.16], [-9.39, 9.93, 51.62], [-8.34, 11.48, 48.56], [-9.4, 9.95, 47.02], [-8.34, 11.48, 45.48], [-9.4, 9.94, 42.39], [-8.34, 11.48, 40.85], [-9.39, 9.94, 39.31], [-8.38, 11.5, 36.2], [-9.42, 9.96, 34.65], [-8.35, 11.5, 33.12], [1.34, 5.33, 54.7], [2.4, 6.87, 53.16], [1.34, 5.34, 51.62], [2.39, 6.89, 48.56], [1.34, 5.36, 47.02], [2.39, 6.89, 45.48], [1.34, 5.35, 42.39], [2.39, 6.89, 40.85], [1.34, 5.35, 39.31], [2.37, 6.91, 36.21], [1.32, 5.37, 34.66], [2.41, 6.9, 33.16], [1.63, 8.61, 54.7], [-0.79, 2.28, 53.16], [1.63, 8.61, 51.62], [-0.8, 2.3, 48.56], [1.63, 8.64, 47.02], [-0.8, 2.3, 45.48], [1.63, 8.63, 42.39], [-0.8, 2.3, 40.85], [1.63, 8.63, 39.31], [-0.82, 2.32, 36.18], [1.61, 8.65, 34.66], [-0.82, 2.31, 33.11], [-1.56, 4.02, 54.7], [-0.5, 5.56, 53.16], [-1.56, 4.02, 51.62], [-0.51, 5.58, 48.56], [-1.57, 4.05, 47.02], [-0.51, 5.58, 45.48], [-1.56, 4.04, 42.39], [-0.51, 5.58, 40.85], [-1.56, 4.04, 39.31], [-0.53, 5.6, 36.18], [-1.58, 4.06, 34.64], [-0.52, 5.6, 33.1]], "largest_force_eV_per_A": 0.033}, "notes_on_the_results": {"warnings": ["Ba₂HfS₄'s bare levels, and so the dipole, are those of its partly filled plane, and may be far from a real surface's. So may the line-up, where the crystals hardly bond."]}, "run_times": ["structure search with the learned potential PET-MAD and D3 (242 atoms): 291 s on 16 vCPUs (Intel Xeon).", "r²SCAN+rVV10 potentials and edges of a bulk crystal in our DFT code, 2 runs (6 to 7 atoms): 7 to 10 s each on 16 vCPUs (AMD EPYC).", "HSE06 band edges of a bulk crystal in our DFT code, 2 runs (6 to 7 atoms): 9 to 10 s each on 16 vCPUs (AMD EPYC).", "r²SCAN+rVV10 relaxation of a slab in our DFT code, 3 runs (98 to 242 atoms): 145 to 997 s each on 16 vCPUs (Intel Xeon).", "r²SCAN+rVV10 single point of a slab in our DFT code (242 atoms): 324 s on 60 vCPUs (Intel Xeon).", "r²SCAN+rVV10 single point of a slab in our DFT code, 2 runs (98 to 144 atoms): 99 to 138 s each on 16 vCPUs (Intel Xeon)."]}